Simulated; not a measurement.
{"property": "local vibrational modes of a defect", "host": "wurtzite GaN", "formula": "GaN", "defect": "As on a site of N paired with Be on a site of Ga", "symbol": "As_N–Be_Ga", "charge": "0", "space_group_of_the_host": "P6_3mc", "series": ["Local modes of Be on a site of Ga paired with another defect, in wurtzite GaN", "Local modes of As_N–Be_Ga in wurtzite GaN, by charge", "Local modes of As_N–Be_Ga(0) across hosts"], "method": "Every value is calculated by DFT, and not measured, in the plane-wave PAW program VASP 6.6.1, and is in the meta-GGA r²SCAN unless it's under another method's name. The cell has 72 sites, on the lattice of r²SCAN in our DFT code, with one mean-value k-point, a cutoff of 500 eV and the PAW files As_GW, Be, Ga_d_GW and N_GW_new. Each run began with a rough one in PBEsol. The form and spin that it starts from were the lowest at this charge in HSE06, in a search of many sites, shapes and spins in our DFT code, on an earlier build, in which this charge is stable for some Fermi levels. That leaves out states whose carrier spreads into the host's bands. Such a search misses a lower form in about 4% of cases. r²SCAN relaxed that start, and moved the light atom (Be#1) by ±0.02 Å along three axes. The other force constants began as the perfect supercell's in r²SCAN, with guessed springs for new bonds. Those that a local mode needs were then calculated, by further moves along it, until at least 95% of it lay along calculated moves. That analysis is by our own code. To compare methods, the screened hybrid HSE06 and the GGAs PBEsol and RPBE were each set to relax the defect in that cell, and to move it there along the highest of those modes, up to three (only the highest of a degenerate set), allowing for a small change in their shape. All keep that one lattice. Each method's own would change its values. There is no dispersion term, spin–orbit coupling, temperature or zero-point expansion of the lattice.", "lab_check": "For modes of heavier atoms, r²SCAN passed a check against 45 measured lines in semiconductors, with none in an oxide. It found no mode for one. Its harmonic values of the rest were 2.0% off on average and 9% at worst, and its changes between defects in one host were 8% off, with the right sign in 269 of the 270 that were over 3%. HSE06 was about 2% off, and PBEsol and RPBE 3 to 4% too low. Over both H and heavier atoms, 45 isotope shifts were 4.6% off. Most of the measured lines were read in abstracts, reviews and tables, and no mode in a gap of the host's bands was among them.", "known_error": "In 95 defects in oxides, nitrides and other crystals with wide gaps, a cell of about twice this size changed local modes by 0.5% on average and 2.6% at most, but for one that relaxed otherwise. A 2×2×2 k-mesh changed those of about 120 defects by 0.2% on average and 3% at most. Harder PAW files at 950 eV changed 115 defects' modes by 0.5% on average and 7% at most. Moving every atom changed three defects' by at most 0.2%. A mode near a band's edge can count as local in one cell and not in another, and one can be missed if it's weakly localised, above all in a gap, or if it lies mostly on a displaced neighbour. Under 1,000 cm⁻¹ HSE06's values, which come from its forces, are now and then rough. ", "definitions": "A local mode here lies outside the perfect crystal's phonon bands (over 1% above their top, or in a gap and 2.5% clear of them), and has at least 30% of its kinetic energy on the light atoms and their neighbours. The defect's other atoms may have modes of their own, which are given apart, and only where they were calculated and lie over 2% above the bands. The point group is that of the atoms within about 3 Å of the defect, to 0.05 Å. Modes that it makes degenerate are given as one, at their mean, since the cell's shape and its k-points can split them, and can lower the point group too. Wavenumbers are harmonic unless they're called anharmonic, and are for each element's commonest isotope. Whether a mode shows in infrared absorption or Raman scattering isn't calculated. A light atom's force constants and own wavenumbers are with every other atom held, along its three principal axes, and aren't lines of a spectrum. Its quartiles are those of the wavenumbers among which its kinetic energy along that axis is shared once all atoms move. Inside the host's bands these are rough, since they rest mostly on the perfect crystal's force constants, and are no sharp lines. A small v is a vacancy.", "structure_in_r²SCAN": {"shape": "One As lies on a 4-fold site of N, with 1 Be at 2.26 Å and 3 Ga at 2.29 Å. One Be lies 0.47 Å from a 4-fold site of Ga, with 3 N at 1.73 Å and 1 As at 2.26 Å. Those two atoms are 2.26 Å apart.", "point_group": "Cs", "atoms_Å": {"Be#1": "0.000 0.000 0.000", "N#2": "-0.335 1.518 -0.752", "N#3": "-0.342 -0.192 1.688", "N#4": "1.149 -1.056 -0.753", "As#5": "-1.835 -1.060 -0.786"}, "largest_force_left_eV/Å": 0.005}, "electrons_in_r²SCAN": {"net_spin_μB": 1, "moments_in_the_atoms'_spheres_μB": {"N#2": 0.06, "N#3": 0.06, "N#4": 0.07, "As#5": 0.27}, "least_gap_within_one_spin_at_the_k_point_eV": 0.85, "energies_of_other_net_spins_above_it_unrelaxed_eV": {"3 μB": 3.36}}, "top_of_the_host's_phonon_bands_in_r²SCAN": "742 cm⁻¹, from the force constants of a perfect cell of 156 sites. Those lack the long-range field of the longest longitudinal optical waves, which may lie higher, or in a gap. Without that field a gap among the optical bands can also close, and a mode in it then isn't listed.", "local_modes": [{"r²SCAN_wavenumber_cm⁻¹": 427, "degeneracy": 1, "lies": "in the gap between the host's phonon bands, from 342 to 538 cm⁻¹", "shares_of_its_kinetic_energy": {"Be#1": 0.27, "N#2": 0.26, "N#4": 0.19, "N#3": 0.02}, "moves_for_a_longest_of_1": {"Be#1": "0.45 -0.87 0.18", "N#2": "0.04 -0.78 0.18", "N#3": "0.06 -0.15 0.16", "N#4": "0.55 -0.40 -0.05", "As#5": "0.03 -0.05 0.01"}, "changes_of_bonds_with_those_moves": {"Be#1–N#2": 0.16, "Be#1–N#4": -0.12}, "direction_of_Be#1's_move": "79° from the c axis", "by_method_cm⁻¹": {"r²SCAN": 427, "HSE06": 425, "PBEsol": 408, "RPBE": 413}, "methods'_range_as_%_of_their_mean": 4.4}, {"r²SCAN_wavenumber_cm⁻¹": 418, "degeneracy": 1, "lies": "in the gap between the host's phonon bands, from 342 to 538 cm⁻¹", "shares_of_its_kinetic_energy": {"Be#1": 0.28, "N#3": 0.27, "N#4": 0.14, "N#2": 0.06}, "moves_for_a_longest_of_1": {"Be#1": "0.42 0.04 -0.91", "N#2": "0.12 0.19 -0.28", "N#3": "0.09 0.02 -0.79", "N#4": "0.44 -0.13 -0.33", "As#5": "0.03 -0.01 -0.07"}, "changes_of_bonds_with_those_moves": {"Be#1–N#4": -0.13, "Be#1–N#3": 0.18}, "direction_of_Be#1's_move": "25° from the c axis", "by_method_cm⁻¹": {"r²SCAN": 418, "HSE06": 416, "PBEsol": 401, "RPBE": 405}, "methods'_range_as_%_of_their_mean": 4.2}], "light_atoms_in_r²SCAN": [{"atom": "Be#1", "neighbours_Å": {"N#2": 1.727, "N#4": 1.733, "N#3": 1.733, "As#5": 2.26}, "principal_axes": [{"axis": "0.32 -0.91 0.28", "force_constant_eV/Å²": 12.0, "own_wavenumber_cm⁻¹": 601, "quartiles_cm⁻¹": [430, 650, 740]}, {"axis": "-0.22 0.22 0.95", "force_constant_eV/Å²": 11.6, "own_wavenumber_cm⁻¹": 591, "quartiles_cm⁻¹": [420, 630, 710]}, {"axis": "0.92 0.36 0.13", "force_constant_eV/Å²": 10.8, "own_wavenumber_cm⁻¹": 572, "quartiles_cm⁻¹": [530, 580, 610]}]}], "bonds_by_method_Å": {"mean from Be#1 to N#2, N#4 and N#3": {"r²SCAN": 1.731, "HSE06": 1.732, "PBEsol": 1.736, "RPBE": 1.721}}, "host_crystal": {"primitive_cell_Å": ["3.1839 0.0000 0.0000", "-1.5920 2.7574 0.0000", "0.0000 0.0000 5.1846"], "supercell_matrices": {"72 sites": [[-2, 1, 1], [2, -1, 1], [3, 3, 1]]}}, "run_times": ["r²SCAN relaxation, force constants and local modes, in VASP, in the small cell (72 atoms): 7,624 s on 16 vCPUs (Intel Xeon).", "HSE06 relaxation and displacements, in VASP, in the small cell (72 atoms): 3,409 s on 32 vCPUs (AMD EPYC).", "PBEsol relaxation and displacements, in VASP, in the small cell (72 atoms): 587 s on 16 vCPUs (Intel Xeon).", "RPBE relaxation and displacements, in VASP, in the small cell (72 atoms): 1,236 s on 16 vCPUs (AMD EPYC).", "r²SCAN single point at another spin, in VASP, in the small cell (72 atoms): 251 s on 16 vCPUs (Intel Xeon)."]}